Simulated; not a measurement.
{"formula": "ScAl2B28", "space_group": "P1", "property": "band gap", "method": {"name": "HSE06, without phonons or spin–orbit coupling, but for the values that name the coupling", "program": "dft", "known_error": "In our tests on 27 semiconductors to which it gave under 1 eV, HSE06 missed the measured gap by 0.2 eV on average."}, "notes": ["Whether the gap is direct is left open, since the calculated cell is nearly 2 copies of a smaller one, whose bands it folds together."], "caution": "The crystal's structure or ground state is in some doubt; see the notes after the results.", "values": {"band_gap_eV": 0.65, "gap_type": null, "least_direct_gap_eV": null, "band_gap_with_spin_orbit_eV": 0.65}, "structure": {"cell": {"a": 7.198, "b": 7.183, "c": 10.921, "alpha": 100.92, "beta": 102.98, "gamma": 111.59}, "sites": [["Sc", "1a", 0.0181, 0.0079, 0.0121], ["Sc", "1a", 0.4825, 0.8036, 0.6791], ["Al", "1a", 0.2327, 0.3963, 0.8365], ["Al", "1a", 0.5563, 0.0549, 0.5022], ["Al", "1a", 0.5136, 0.4142, 0.1023], ["Al", "1a", 0.7866, 0.4302, 0.3601], ["B", "1a", 0.0414, 0.3197, 0.3947], ["B", "1a", 0.0416, 0.1821, 0.241], ["B", "1a", 0.0478, 0.4448, 0.2651], ["B", "1a", 0.1194, 0.7719, 0.518], ["B", "1a", 0.1206, 0.0101, 0.4886], ["B", "1a", 0.125, 0.7848, 0.6849], ["B", "1a", 0.1304, 0.0337, 0.7628], ["B", "1a", 0.1336, 0.1713, 0.6393], ["B", "1a", 0.2001, 0.1768, 0.3971], ["B", "1a", 0.2014, 0.3765, 0.0225], ["B", "1a", 0.2038, 0.6029, 0.4327], ["B", "1a", 0.2093, 0.6347, 0.769], ["B", "1a", 0.2143, 0.3734, 0.1858], ["B", "1a", 0.2343, 0.802, 0.0493], ["B", "1a", 0.2749, 0.0149, 0.6488], ["B", "1a", 0.2953, 0.4386, 0.5119], ["B", "1a", 0.3, 0.1801, 0.9248], ["B", "1a", 0.3004, 0.2032, 0.2634], ["B", "1a", 0.3052, 0.4432, 0.6726], ["B", "1a", 0.3088, 0.6326, 0.2996], ["B", "1a", 0.38, 0.6509, 0.0551], ["B", "1a", 0.3805, 0.7813, 0.9311], ["B", "1a", 0.3872, 0.0292, 0.0133], ["B", "1a", 0.386, 0.0377, 0.1798], ["B", "1a", 0.3891, 0.8032, 0.2094], ["B", "1a", 0.462, 0.364, 0.4306], ["B", "1a", 0.4674, 0.6258, 0.4543], ["B", "1a", 0.4686, 0.4874, 0.3043], ["B", "1a", 0.5417, 0.19, 0.7404], ["B", "1a", 0.5444, 0.3293, 0.8952], ["B", "1a", 0.5458, 0.4498, 0.7659], ["B", "1a", 0.6218, 0.0111, 0.9883], ["B", "1a", 0.6247, 0.7768, 0.0179], ["B", "1a", 0.6262, 0.7855, 0.1856], ["B", "1a", 0.6305, 0.1659, 0.143], ["B", "1a", 0.6311, 0.033, 0.2651], ["B", "1a", 0.7024, 0.1842, 0.8966], ["B", "1a", 0.7047, 0.3797, 0.5245], ["B", "1a", 0.7097, 0.6098, 0.9352], ["B", "1a", 0.7141, 0.6397, 0.2744], ["B", "1a", 0.7166, 0.3803, 0.685], ["B", "1a", 0.7342, 0.8032, 0.5493], ["B", "1a", 0.7763, 0.0126, 0.1489], ["B", "1a", 0.7997, 0.4462, 0.0161], ["B", "1a", 0.8033, 0.1827, 0.4258], ["B", "1a", 0.806, 0.2153, 0.7633], ["B", "1a", 0.8097, 0.637, 0.8014], ["B", "1a", 0.8131, 0.4403, 0.1755], ["B", "1a", 0.8799, 0.6488, 0.5597], ["B", "1a", 0.8774, 0.7854, 0.4352], ["B", "1a", 0.8896, 0.0348, 0.513], ["B", "1a", 0.8888, 0.0458, 0.6797], ["B", "1a", 0.8877, 0.8093, 0.71], ["B", "1a", 0.9641, 0.3738, 0.932], ["B", "1a", 0.9694, 0.6314, 0.9583], ["B", "1a", 0.971, 0.4968, 0.8016]], "relaxed_in": "r²SCAN", "starting_structure": "a guess, made by putting other elements into another crystal's structure, and relaxing or resizing it with learned potentials"}, "ground_state": {"method": "r²SCAN", "program": "dft", "energy_above_hull_meV_per_atom": 0, "band_gap_eV": 0.33, "magnetic_order": "none"}, "notes_on_the_results": {"notes": ["Spin–orbit coupling doesn't change the gap in r²SCAN on this structure, and so is taken not to change HSE06's.", "The remaining notes are on the crystal's structure and ground state.", "The crystal's relaxation moved far from the starting structure."]}, "run_times": {"this_property": ["HSE06 single point with band energies (62 atoms, 36 k-points, bands at 11 k-points): 81 s on 32 vCPUs (AMD EPYC).", "r²SCAN+SOC single point with band energies (62 atoms, 48 k-points, with a search for the band edges over many further k-points): 3.1 min on 16 vCPUs (AMD EPYC).", "Together these used 93 vCPU-minutes.", "Of these, the runs added for a study of the band edges with spin–orbit coupling (methods run: r²SCAN+SOC) used 50 vCPU-minutes.", "A calculation may also rest on runs that weren't added for it."]}}